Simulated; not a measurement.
{"property": "local vibrational modes of a defect", "host": "bixbyite Y₂O₃", "formula": "Y2O3", "defect": "an interstitial H", "symbol": "H_i", "charge": "+1", "space_group_of_the_host": "Ia-3", "series": ["Local modes of an interstitial atom in bixbyite Y₂O₃", "Local modes of H_i in bixbyite Y₂O₃, by charge", "Local modes of H_i(+1) across hosts"], "method": "Every value is calculated by DFT, and not measured, in the plane-wave PAW program VASP 6.6.1, and is in the meta-GGA r²SCAN unless it's under another method's name. The cell has 80 sites, on the lattice of r²SCAN in our DFT code, with one mean-value k-point, a cutoff of 500 eV and the PAW files H_GW, O_GW_new and Y_sv. Its charge has a uniform background, and its forces no correction for that. Each run began with a rough one in PBEsol, from neutral atoms, whose mismatch in charge can set off a BRMIX warning there. The form and spin that it starts from were the lowest at this charge in HSE06, in a search of many sites, shapes and spins in our DFT code, on an earlier build, in which this charge is stable for some Fermi levels. That leaves out states whose carrier spreads into the host's bands. Such a search misses a lower form in about 4% of cases. r²SCAN relaxed that start, and moved the light atom (H#1) by ±0.02 Å along three axes. The other force constants began as the perfect supercell's in r²SCAN, with guessed springs for new bonds. Those that a local mode needs were then calculated, by further moves along it, until at least 95% of it lay along calculated moves. That analysis is by our own code. To compare methods, the screened hybrid HSE06 and the GGAs PBEsol and RPBE were each set to relax the defect in that cell, and to move it there along the highest of those modes, up to three (only the highest of a degenerate set), allowing for a small change in their shape. As a check, r²SCAN did the same in a larger cell, of 160 sites. All keep that one lattice. Each method's own would change its values. A stretch's anharmonic levels solve Schrödinger's equation on r²SCAN's curve along that mode alone. That leaves out its coupling to bends, rotation and the neighbours' own motion, which matters most for H between two atoms or in a strong hydrogen bond. There is no dispersion term, spin–orbit coupling, temperature or zero-point expansion of the lattice.", "lab_check": "For modes of H, r²SCAN passed a check against 43 measured lines, mostly stretches, in Si, Ge, III–V and II–VI compounds and oxides. Taking the anharmonic fundamental where one is given, it was 3.3% off on average and 12% at worst, and its changes between defects in one host were 15% off, with the right sign in all 61 that were over 3%. Ten of those stretches have only a harmonic value, which was 5% too high on average. With the same anharmonic shifts, HSE06 was about 4% off (mostly too high), PBEsol 6% (mostly too low) and RPBE 3%. Over both H and heavier atoms, 45 isotope shifts were 4.6% off. Most of the measured lines were read in abstracts, reviews and tables, and no mode in a gap of the host's bands was among them.", "known_error": "In 95 defects in oxides, nitrides and other crystals with wide gaps, a cell of about twice this size changed local modes by 0.5% on average and 2.6% at most, but for one that relaxed otherwise. A 2×2×2 k-mesh changed those of about 120 defects by 0.2% on average and 3% at most. Harder PAW files at 950 eV changed 115 defects' modes by 0.5% on average and 7% at most. Moving every atom changed three defects' by at most 0.2%. A mode near a band's edge can count as local in one cell and not in another, and one can be missed if it's weakly localised, above all in a gap, or if it lies mostly on a displaced neighbour. Under 1,000 cm⁻¹ HSE06's values, which come from its forces, are now and then rough. ", "definitions": "A local mode here lies outside the perfect crystal's phonon bands (over 1% above their top, or in a gap and 2.5% clear of them), and has at least 30% of its kinetic energy on the light atoms and their neighbours. The defect's other atoms may have modes of their own, which are given apart, and only where they were calculated and lie over 2% above the bands. The point group is that of the atoms within about 3 Å of the defect, to 0.05 Å. Modes that it makes degenerate are given as one, at their mean, since the cell's shape and its k-points can split them, and can lower the point group too. Wavenumbers are harmonic unless they're called anharmonic, and are for each element's commonest isotope. Whether a mode shows in infrared absorption or Raman scattering isn't calculated. A light atom's force constants and own wavenumbers are with every other atom held, along its three principal axes, and aren't lines of a spectrum. Its quartiles are those of the wavenumbers among which its kinetic energy along that axis is shared once all atoms move. Inside the host's bands these are rough, since they rest mostly on the perfect crystal's force constants, and are no sharp lines. A small v is a vacancy.", "structure_in_r²SCAN": {"shape": "One H lies between the sites, with 1 O at 0.99 Å.", "point_group": "C1", "atoms_Å": {"H#1": "0.000 0.000 0.000", "O#2": "-0.621 0.676 0.370", "Y#3": "0.308 -0.343 2.279", "Y#4": "0.276 2.462 -0.977", "Y#5": "-2.481 0.021 -0.975", "O#6": "1.228 -1.364 0.484"}, "largest_force_left_eV/Å": 0.002}, "electrons_in_r²SCAN": {"net_spin_μB": 0, "least_gap_within_one_spin_at_the_k_point_eV": 5.03, "energies_of_other_net_spins_above_it_unrelaxed_eV": {"2 μB": 5.02}}, "top_of_the_host's_phonon_bands_in_r²SCAN": "619 cm⁻¹, from the force constants of a perfect cell of 160 sites. Those lack the long-range field of the longest longitudinal optical waves, which may lie higher, or in a gap. Without that field a gap among the optical bands can also close, and a mode in it then isn't listed.", "local_modes": [{"r²SCAN_wavenumber_cm⁻¹": 3273, "degeneracy": 1, "lies": "429% above the host's phonon bands", "motion": "It mainly stretches O#2–H#1.", "shares_of_its_kinetic_energy": {"H#1": 0.94, "O#2": 0.06}, "moves_for_a_longest_of_1": {"H#1": "0.61 -0.67 -0.42", "O#2": "-0.04 0.04 0.02"}, "changes_of_bonds_with_those_moves": {"H#1–O#2": 1.06, "H#1–Y#3": 0.24, "H#1–Y#4": 0.4, "H#1–Y#5": 0.42}, "direction_of_H#1's_move": "10° from a ⟨111⟩ direction", "isotopes_in_r²SCAN": [{"change": "D in place of H at H#1", "wavenumber_cm⁻¹": 2385, "shift_cm⁻¹": -888.3, "ratio_of_H's_to_D's": 1.372}, {"change": "¹⁸O in place of ¹⁶O at O#2", "wavenumber_cm⁻¹": 3262, "shift_cm⁻¹": -11.0}], "anharmonic_in_r²SCAN": {"fundamental_cm⁻¹": "not given, as the stretch pulls on the neighbours too hard for one coordinate to describe it, which makes its harmonic value rough too", "change_in_O#2–H#1_in_Å_and_energy_in_eV": ["-0.265 2.858", "-0.132 0.472", "0.000 0.000", "0.132 0.234", "0.265 0.674", "0.397 1.102", "0.530 1.442"]}, "by_method_cm⁻¹": {"r²SCAN": 3273, "HSE06": 3365, "PBEsol": 3006, "RPBE": 3152, "r²SCAN in the larger cell": 3273}, "methods'_range_as_%_of_their_mean": 11.2}, {"r²SCAN_wavenumber_cm⁻¹": 1017, "degeneracy": 1, "lies": "64% above the host's phonon bands", "motion": "H#1 moves across its bond to O#2: a bend, or wag.", "shares_of_its_kinetic_energy": {"H#1": 0.95, "O#2": 0.02}, "moves_for_a_longest_of_1": {"H#1": "-0.29 0.28 -0.91"}, "changes_of_bonds_with_those_moves": {"H#1–Y#3": 0.98, "H#1–Y#4": -0.57, "H#1–Y#5": -0.61}, "direction_of_H#1's_move": "24° from a ⟨100⟩ direction", "isotopes_in_r²SCAN": [{"change": "D in place of H at H#1", "wavenumber_cm⁻¹": 740, "shift_cm⁻¹": -276.9, "ratio_of_H's_to_D's": 1.374}, {"change": "¹⁸O in place of ¹⁶O at O#2", "wavenumber_cm⁻¹": 1015, "shift_cm⁻¹": -1.2}], "by_method_cm⁻¹": {"r²SCAN": 1017, "HSE06": 1027, "PBEsol": 1033, "RPBE": 1011, "r²SCAN in the larger cell": 1017}, "methods'_range_as_%_of_their_mean": 2.2}, {"r²SCAN_wavenumber_cm⁻¹": 838, "degeneracy": 1, "lies": "35% above the host's phonon bands", "motion": "H#1 moves across its bond to O#2: a bend, or wag.", "shares_of_its_kinetic_energy": {"H#1": 0.94, "O#2": 0.03}, "moves_for_a_longest_of_1": {"H#1": "-0.73 -0.68 0.03"}, "changes_of_bonds_with_those_moves": {"H#1–Y#4": 0.72, "H#1–Y#5": -0.67}, "direction_of_H#1's_move": "2° from a ⟨110⟩ direction", "isotopes_in_r²SCAN": [{"change": "D in place of H at H#1", "no_value": "It then mixes with other modes, or no longer counts as local."}, {"change": "¹⁸O in place of ¹⁶O at O#2", "wavenumber_cm⁻¹": 837, "shift_cm⁻¹": -1.4}], "by_method_cm⁻¹": {"r²SCAN": 838, "HSE06": 868, "PBEsol": 860, "RPBE": 841, "r²SCAN in the larger cell": 844}, "methods'_range_as_%_of_their_mean": 3.6}], "light_atoms_in_r²SCAN": [{"atom": "H#1", "neighbours_Å": {"O#2": 0.99, "Y#3": 2.325, "Y#4": 2.663, "Y#5": 2.666}, "nearest_N_O_or_F_that_it_faces": "O#6, at 1.90 Å from it and 2.76 Å from O#2, with an angle of 143° at the H", "principal_axes": [{"axis": "-0.61 0.67 0.43", "force_constant_eV/Å²": 37.3, "own_wavenumber_cm⁻¹": 3173, "quartiles_cm⁻¹": [3270, 3270, 3270]}, {"axis": "0.31 -0.30 0.90", "force_constant_eV/Å²": 3.68, "own_wavenumber_cm⁻¹": 997, "quartiles_cm⁻¹": [1020, 1020, 1020]}, {"axis": "0.73 0.68 -0.02", "force_constant_eV/Å²": 2.48, "own_wavenumber_cm⁻¹": 818, "quartiles_cm⁻¹": [840, 840, 840]}], "harmonic_zero_point_energy_saved_by_D_meV": 88}], "bonds_by_method_Å": {"H#1–O#2": {"r²SCAN": 0.99, "HSE06": 0.985, "PBEsol": 1.012, "RPBE": 0.999, "r²SCAN in the larger cell": 0.99}, "H#1···O#6": {"r²SCAN": 1.899, "HSE06": 1.891, "PBEsol": 1.821, "RPBE": 1.857, "r²SCAN in the larger cell": 1.892}}, "host_crystal": {"primitive_cell_Å": ["5.3045 5.3045 5.3045", "5.3045 -5.3045 -5.3045", "-5.3045 5.3045 -5.3045"], "supercell_matrices": {"80 sites": [[1, 0, 1], [0, 1, 1], [-1, -1, 0]]}}, "run_times": ["r²SCAN relaxation, force constants and local modes, in VASP, in the small cell (81 atoms): 1,999 s on 16 vCPUs (AMD EPYC).", "HSE06 relaxation and displacements, in VASP, in the small cell (81 atoms): 4,787 s on 32 vCPUs (Intel Xeon).", "PBEsol relaxation and displacements, in VASP, in the small cell (81 atoms): 548 s on 16 vCPUs (AMD EPYC).", "RPBE relaxation and displacements, in VASP, in the small cell (81 atoms): 500 s on 16 vCPUs (AMD EPYC).", "r²SCAN relaxation and displacements, in VASP, in the main cell (161 atoms): 2,277 s on 32 vCPUs (AMD EPYC).", "r²SCAN single point at another spin, in VASP, in the small cell (81 atoms): 224 s on 16 vCPUs (AMD EPYC)."]}